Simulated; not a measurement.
{"formula": "Fr5AgO2Te", "space_group": "P4/mmm", "property": "effective masses", "method": {"name": "r²SCAN+rVV10 without spin–orbit coupling or phonons, as the bare bands' conductivity masses, averaged over each edge's carriers at 300 K", "program": "The DFT code and BoltzTraP2 26.3.1"}, "notes": ["A carrier's mass is the harmonic mean over directions.", "The distance to the next band is the least at one k-point, among the states within 0.1 eV of the edge.", "Values are capped at 50 mₑ. A heavier mass is only rough, and the interpolation's noise can make it far too light.", "The remaining notes are on the crystal's structure and ground state.", "Nearly all the compounds of Fr from which the hull is built are copies of like elements' compounds, so a missing competing phase is likelier than usual.", "r²SCAN+rVV10 puts Cu's and Ag's filled d levels too high, so such a compound's gap is typically 0.6 to 1.1 eV too narrow, and can close."], "caution": "Some of these results are doubtful; see the notes after them.", "values": {"electron_mass_mₑ": 0.44, "electron_masses_by_direction_mₑ": {"in the ab plane": 0.53, "along c": 0.33}, "electron_density_of_states_mass_mₑ": 0.42, "effective_density_of_conduction_states_at_300_K_per_cm3": 6.9e+18, "conduction_bottom_at": "Γ", "distance_to_the_next_conduction_band_eV": 1.29, "hole_mass_mₑ": 1.8, "hole_masses_by_direction_mₑ": {"in the ab plane": 1.2, "along c": "over 50"}, "hole_density_of_states_mass_mₑ": 7.5, "effective_density_of_valence_states_at_300_K_per_cm3": 5.2e+20, "valence_top_at": "Z", "distance_to_the_next_valence_band_eV": 0.0}, "structure": {"cell": {"a": 6.039, "c": 9.945}, "sites": [["Fr", "1a", 0, 0, 0], ["Fr", "4i", 0, 0.5, 0.2688], ["Ag", "1b", 0, 0, 0.5], ["O", "2g", 0, 0, 0.298], ["Te", "1c", 0.5, 0.5, 0]], "relaxed_in": "r²SCAN+rVV10", "starting_structure": "a guess, made by putting other elements into another crystal's structure, with its cell estimated from like compounds, by learned potentials and a fit to DFT's volumes"}, "ground_state": {"method": "r²SCAN+rVV10", "program": "dft", "energy_above_hull_meV_per_atom": 27, "magnetic_order": "none"}, "notes_on_the_results": {"notes": ["Holes, whose edge lies at Z: 1.18 mₑ in the ab plane and 64 along c, with a harmonic mean of 1.75. Their density-of-states mass, with all bands and valleys, is 7.53 mₑ. Two bands meet at the edge, to within 5 meV.", "The gap of these bands, 0.86 eV, is well under HSE06's with spin–orbit coupling, 1.76, so their edges may be other states than the real ones, or have other shapes."], "on_the_method": {"known_error": "These bands' gap is far from HSE06's, which our tests don't cover, and a light band's mass can then be off by a factor of two or more."}}, "run_times": {"this_property": ["r²SCAN+rVV10 single point with band energies, 2 runs (9 atoms, 64 k-points): 43 s (bands at 1 k-point) and 71 s (bands at 24 k-points) on 4 vCPUs (Intel Xeon).", "r²SCAN+rVV10 single point with band energies, 5 runs (9 atoms, 64 k-points): from 30 s (bands at 112 k-points) to 78 s (bands at 320 k-points) on 16 vCPUs (Intel Xeon), summing to 4.6 min.", "BoltzTraP2, band interpolation and Boltzmann transport (9 atoms, 3 bands, 523 irreducible k-points): 8 s on 4 vCPUs (AMD EPYC).", "Together these used 81 vCPU-minutes."]}}